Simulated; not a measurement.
{"material": "C2/m Al₂O₃(100) on Pm-3m SrTiO₃(100)", "family": "junctions of semiconductors and insulators", "design": {"substrate": "SrTiO3", "film": "Al2O3 C2/m", "fit": 1}, "method": "One abrupt interface between two stoichiometric slabs in vacuum, at 0 K, with the film strained to the substrate. Indices are on the axes of each space group's standard setting. Each crystal was relaxed beforehand in r²SCAN+rVV10 in VASP. The learned potential PET-MAD ranked its faces and endings, and with D3 chose the arrangement, and but for magnetic metals and some other magnets set the film's thinning and inner displacements and each slab's far face, which DFT holds as they are. r²SCAN+rVV10 in our DFT code (PAW, 480 eV, dipole correction) relaxed up to 6 Å on each side of the interface, and the same atoms of each slab alone, for up to three pairs of endings. The values are those of the pair with the highest work of separation less the cost of its two cuts, which is the potential's less what the bare slabs gain in DFT. Band edges are those of the unstrained bulk crystals in HSE06, plus any spin–orbit shift from r²SCAN in VASP, lined up by the atoms' potentials in each slab's middle, and followed to the interface along any field there.", "check_against_measurements": {"summary": "The valence offsets were compared with published measurements on 103 pairs, whatever face was measured, and the conduction offsets on 40, many of them derived from measured gaps. They were 0.91 and 0.93 eV off (root mean square). Half of the valence offsets were within 0.38 eV, but 19 missed by over 1 eV, and the worst by 3.9 eV. Sorted afterwards, those with a face that is said to be made neutral by a partly filled plane, or with a warning of a field, did no better than predicting no change, and those with a gap of over 6 eV were about 1.2 eV off. The work and the dipole are unchecked. About a fifth of the library was added after this comparison: most of its magnets, ordered alloys and semimetals, every crystal of over 24 atoms, and those with Pr, Nd or a noble gas.", "properties": {"valence offset": {"bar": "missed, with a mean error in a change of 0.92 eV, against a bar of 0.35 and 1.76 for predicting no change", "least_change_taken_as_resolved": "0.95 eV"}, "conduction offset": {"bar": "missed, with a mean error in a change of 0.70 eV, against a bar of 0.35 and 1.42 for predicting no change", "least_change_taken_as_resolved": "0.95 eV"}}}, "known_limit": "Our DFT code often warns that a k-mesh, which is shifted off Γ, lacks the crystal's symmetry. For 107 bulk crystals with that warning, the HSE06 gaps were within 0.1 eV of VASP's. Its effect on the slabs is untested.", "warnings": ["Nothing tests how far the two crystals would react in time, or whether this interface could be grown. Other faces, endings or oxygen contents can give very different values."], "substrate": {"formula": "SrTiO3", "space_group": "Pm-3m", "lattice_lengths_A": [3.902, 3.902, 3.902], "face": "(100)", "cells_in_the_ending": 1, "outer_planes_before_relaxing": "TiO₂, SrO at 2.0 Å", "on_the_relaxed_bare_face": "each element's outermost atom lies at a depth of 0.0 Å for O, 0.1 Å for Ti and 1.8 Å for Sr", "hse06_gap_eV": 3.34, "r2scan_rvv10_gap_without_spin_orbit_coupling_eV": 2.27, "spin_orbit_coupling_included": true, "bare_ionisation_energy_eV": 7.15, "bare_electron_affinity_eV": 3.81}, "film": {"formula": "Al2O3", "space_group": "C2/m", "lattice_lengths_A": [11.754, 2.903, 5.61], "face": "(100)", "cells_in_the_ending": 1, "outer_planes_before_relaxing": "AlO₂, Al at 0.9 Å, O₂ at 2.0 Å", "on_the_relaxed_bare_face": "each element's outermost atom lies at a depth of 0.0 Å for O and 0.3 Å for Al", "note": "The lattice lengths are the unstrained crystal's, and the bare levels the strained film's.", "hse06_gap_eV": 6.64, "r2scan_rvv10_gap_without_spin_orbit_coupling_eV": 5.57, "spin_orbit_coupling_included": false, "bare_ionisation_energy_eV": 8.05, "bare_electron_affinity_eV": 1.41}, "fit": "2 cells of Al₂O₃(100) on 2 of SrTiO₃(100), with [010] along [011], in 30.5 Å² and 130 atoms; the film is strained by −1.6% and −5.0% in the plane and +3.3% along its normal", "values": {"valence_offset_eV": -0.26, "conduction_offset_eV": 3.04, "work_of_separation_J_per_m2": 1.85, "shortest_distance_across_A": 1.97, "interface_dipole_eV": 0.64, "alignment": "straddling (type I), with the lower conduction edge in SrTiO₃ and the higher valence edge in SrTiO₃"}, "standard_errors": {}, "definitions": {"valence_offset_eV": "The film's valence edge less the substrate's.", "conduction_offset_eV": "The film's conduction edge less the substrate's.", "work_of_separation_J_per_m2": "The energy to part the interface into two relaxed slabs, with the film still strained.", "shortest_distance_across_A": "The shortest distance between an atom of the substrate and one of the film.", "interface_dipole_eV": "How far joining raises the film's levels against the substrate's, from where a common vacuum level puts them."}, "search": ["the learned potential PET-MAD, with D3's dispersion, relaxed 32 placings of 2 pairs of endings, and has a work of separation of 1.91 J/m² for this one", "SrTiO₃ ends, before relaxing and in one cell of its face, in TiO₂, SrO at 2.0 Å", "Al₂O₃ ends, before relaxing and in one cell of its face, in AlO₂, Al at 0.9 Å, O₂ at 2.0 Å"], "other_endings": ["in the same DFT with SrTiO₃ ending in SrO, TiO₂ at 2.0 Å, which ranks 0.96 J/m² behind: valence offset −1.14 eV, conduction offset +2.16 eV, dipole +2.32 eV and work of separation 0.90 J/m², with a bare ionisation energy of 4.59 eV for SrTiO₃ and Al–O nearest across (its joined cell's furthest atom, of Al, moved 0.43 Å)"], "bonding": "shortest distance across 1.97 Å (Al–O, the film's atom first); contacts within 1.17 times their covalent radii and 0.7 Å of both atoms' shortest: Al–O 6.6 per nm² at 1.97 Å, O–Ti 6.6 per nm² at 2.07–2.08 Å", "structure": {"cell_A": [[3.902, 3.902, 0.0], [-3.902, 3.902, 0.0], [0.0, 0.0, 56.0]], "symbols": "Sr O Ti O O Sr O Ti O O Sr O Ti O O Sr O Ti O O Sr O Ti O O Sr O Ti O O Sr O Ti O O Sr O Ti O O Sr O Ti O O Sr O Ti O O O O Al Al O O Al Al O O O O Al Al O O Al Al O O O O Al Al O O Al Al O O O O Al Al O O Al Al O O O O Al Al O O Al Al O O O O Al Al O O Al Al O O O O Al Al O O Al Al O O O O Al Al O O Al Al O O", "substrate_atoms": 50, "positions_from_the_learned_potential_A": [[-3.9, 3.9, 7.58], [-1.95, 5.85, 7.37], [1.95, 1.95, 9.27], [-0.0, 1.95, 9.31], [-1.95, 3.9, 9.31], [-3.9, 3.9, 11.32], [-1.95, 5.85, 11.28], [1.95, 1.95, 13.21], [-0.0, 1.95, 13.21], [-1.95, 3.9, 13.21], [0.0, 0.0, 15.17], [1.95, 1.95, 15.17], [1.95, 1.95, 17.12], [-0.0, 1.95, 17.12], [-1.95, 3.9, 17.12], [0.0, 0.0, 19.07], [1.95, 1.95, 19.07], [1.9, 1.93, 21.0], [0.01, 2.06, 20.95], [-2.03, 3.92, 21.07], [3.84, 3.89, 23.01], [1.85, 2.09, 22.96], [-1.97, 5.74, 24.83], [0.05, 1.98, 25.06], [-1.94, 3.91, 24.69], [0.0, 3.9, 7.58], [1.95, 5.85, 7.37], [-1.95, 1.95, 9.27], [-0.0, 5.85, 9.31], [1.95, 3.9, 9.31], [0.0, 3.9, 11.32], [1.95, 5.85, 11.28], [1.95, 5.85, 13.21], [-0.0, 5.85, 13.21], [1.95, 3.9, 13.21], [-0.0, 3.9, 15.17], [1.95, 5.85, 15.17], [1.95, 5.85, 17.12], [-0.0, 5.85, 17.12], [1.95, 3.9, 17.12], [-0.0, 3.9, 19.07], [1.95, 5.85, 19.07], [1.92, 5.81, 21.0], [0.02, 5.77, 21.07], [2.07, 3.91, 20.95], [-0.01, 3.85, 23.02], [-1.81, 1.85, 22.96], [1.83, 5.85, 24.82], [0.01, 5.86, 24.69], [1.99, 3.95, 25.06], [1.84, 4.06, 48.63], [0.11, 5.79, 48.61], [-1.95, 2.0, 48.36], [2.92, 2.98, 47.73], [-0.01, 0.07, 46.66], [-1.93, 1.98, 46.54], [0.98, 4.93, 45.5], [-3.86, 3.91, 44.76], [-0.09, 6.0, 44.66], [2.03, 3.88, 44.55], [-0.07, 0.12, 42.77], [0.09, 3.87, 42.63], [1.91, 4.0, 42.59], [-2.92, 2.99, 41.77], [-0.03, 5.94, 40.73], [2.0, 3.9, 40.71], [-0.96, 1.01, 39.67], [0.06, 5.85, 38.85], [-2.02, 2.08, 38.81], [-1.86, 5.82, 38.67], [-0.05, 5.96, 36.88], [2.06, 3.85, 36.74], [-0.02, 0.08, 36.7], [0.99, 4.92, 35.88], [-1.96, 2.03, 34.83], [-3.84, 3.89, 34.82], [-0.94, 6.84, 33.78], [-1.87, 1.93, 32.96], [1.9, 4.01, 32.91], [0.11, 5.81, 32.78], [-1.99, 2.05, 30.99], [-1.84, 5.8, 30.88], [-0.02, 5.93, 30.82], [-0.95, 1.0, 29.99], [1.96, 3.95, 28.94], [0.05, 5.87, 28.95], [-0.9, 4.86, 27.91], [1.98, 3.92, 27.03], [1.96, 2.0, 26.9], [0.15, 3.81, 27.02], [-0.11, 2.11, 48.63], [-1.84, 3.84, 48.61], [0.0, 3.95, 48.36], [0.97, 1.03, 47.73], [1.94, 2.02, 46.66], [0.03, 3.93, 46.54], [-0.98, 2.98, 45.5], [-1.91, 5.86, 44.76], [-2.04, 4.05, 44.66], [0.08, 1.93, 44.55], [1.88, 2.07, 42.77], [-1.86, 1.92, 42.63], [-0.04, 2.05, 42.59], [-0.97, 4.94, 41.77], [-1.98, 3.99, 40.73], [0.05, 1.95, 40.71], [0.99, 2.96, 39.67], [-1.89, 3.9, 38.85], [-0.07, 4.03, 38.81], [-3.81, 3.87, 38.67], [-2.0, 4.01, 36.88], [0.11, 1.9, 36.74], [1.93, 2.03, 36.7], [-0.96, 2.97, 35.88], [-0.01, 3.98, 34.83], [-1.89, 5.84, 34.82], [-2.89, 4.89, 33.78], [0.08, 3.88, 32.96], [-0.05, 2.06, 32.91], [-1.84, 3.86, 32.78], [-0.04, 4.0, 30.99], [-3.79, 3.85, 30.88], [-1.97, 3.98, 30.82], [1.0, 2.96, 29.99], [0.01, 2.0, 28.94], [-1.9, 3.92, 28.95], [-2.94, 3.0, 27.92], [0.02, 1.99, 27.03], [-0.09, 0.16, 27.05], [-1.91, 1.96, 26.88]], "relaxed_positions_A": [[-3.9, 3.9, 7.58], [-1.95, 5.85, 7.37], [1.95, 1.95, 9.27], [-0.0, 1.95, 9.31], [-1.95, 3.9, 9.31], [-3.9, 3.9, 11.32], [-1.95, 5.85, 11.28], [1.95, 1.95, 13.21], [0.0, 1.95, 13.21], [-1.95, 3.9, 13.21], [0.0, 0.0, 15.17], [1.95, 1.95, 15.17], [1.95, 1.95, 17.12], [0.0, 1.95, 17.12], [-1.95, 3.9, 17.12], [0.0, 0.0, 19.07], [1.95, 1.95, 19.07], [1.9, 1.93, 21.01], [0.01, 2.06, 20.95], [-2.03, 3.92, 21.07], [3.85, 3.89, 23.02], [1.84, 2.09, 22.96], [-1.96, 5.74, 24.83], [0.05, 1.98, 25.06], [-1.94, 3.91, 24.69], [0.0, 3.9, 7.58], [1.95, 5.85, 7.37], [-1.95, 1.95, 9.27], [-0.0, 5.85, 9.31], [1.95, 3.9, 9.31], [0.0, 3.9, 11.32], [1.95, 5.85, 11.28], [1.95, 5.85, 13.21], [0.0, 5.85, 13.21], [1.95, 3.9, 13.21], [0.0, 3.9, 15.17], [1.95, 5.85, 15.17], [1.95, 5.85, 17.12], [0.0, 5.85, 17.12], [1.95, 3.9, 17.12], [0.0, 3.9, 19.07], [1.95, 5.85, 19.07], [1.93, 5.81, 21.01], [0.01, 5.78, 21.07], [2.06, 3.91, 20.95], [-0.01, 3.85, 23.02], [-1.81, 1.84, 22.96], [1.84, 5.85, 24.83], [0.01, 5.86, 24.69], [1.99, 3.95, 25.06], [1.84, 4.07, 48.66], [0.11, 5.8, 48.63], [-1.95, 2.0, 48.39], [2.92, 2.98, 47.76], [-0.02, 0.07, 46.68], [-1.93, 1.98, 46.56], [0.97, 4.93, 45.53], [-3.86, 3.91, 44.79], [-0.09, 6.0, 44.69], [2.03, 3.88, 44.58], [-0.07, 0.12, 42.8], [0.09, 3.87, 42.66], [1.91, 4.0, 42.61], [-2.92, 2.99, 41.8], [-0.03, 5.94, 40.75], [2.0, 3.9, 40.74], [-0.96, 1.01, 39.69], [0.06, 5.85, 38.88], [-2.02, 2.08, 38.83], [-1.86, 5.82, 38.69], [-0.05, 5.96, 36.91], [2.06, 3.85, 36.76], [-0.03, 0.08, 36.72], [0.99, 4.92, 35.91], [-1.96, 2.03, 34.86], [-3.84, 3.89, 34.85], [-0.94, 6.84, 33.8], [-1.87, 1.93, 32.98], [1.9, 4.01, 32.94], [0.11, 5.81, 32.8], [-1.99, 2.05, 31.0], [-1.84, 5.8, 30.88], [-0.02, 5.93, 30.83], [-0.95, 1.01, 29.99], [1.96, 3.95, 28.94], [0.05, 5.86, 28.96], [-0.89, 4.86, 27.92], [1.98, 3.92, 27.04], [1.96, 2.0, 26.9], [0.15, 3.81, 27.02], [-0.11, 2.11, 48.66], [-1.84, 3.84, 48.63], [0.0, 3.95, 48.39], [0.97, 1.03, 47.76], [1.93, 2.02, 46.68], [0.02, 3.93, 46.56], [-0.98, 2.98, 45.53], [-1.91, 5.86, 44.79], [-2.04, 4.05, 44.69], [0.08, 1.93, 44.58], [1.88, 2.07, 42.8], [-1.86, 1.92, 42.66], [-0.04, 2.05, 42.61], [-0.97, 4.94, 41.8], [-1.98, 3.99, 40.75], [0.05, 1.95, 40.74], [0.99, 2.96, 39.69], [-1.89, 3.9, 38.88], [-0.07, 4.03, 38.83], [-3.81, 3.87, 38.69], [-2.0, 4.01, 36.91], [0.11, 1.9, 36.76], [1.92, 2.03, 36.72], [-0.96, 2.97, 35.91], [-0.01, 3.98, 34.86], [-1.89, 5.84, 34.85], [-2.89, 4.89, 33.8], [0.08, 3.88, 32.98], [-0.05, 2.06, 32.94], [-1.85, 3.86, 32.8], [-0.04, 4.01, 31.0], [-3.79, 3.85, 30.88], [-1.97, 3.98, 30.83], [1.0, 2.96, 29.99], [0.01, 2.0, 28.95], [-1.9, 3.91, 28.96], [-2.94, 3.0, 27.93], [0.02, 1.99, 27.04], [-0.09, 0.15, 27.05], [-1.91, 1.96, 26.89]], "largest_force_eV_per_A": 0.073}, "run_times": ["structure search with the learned potential PET-MAD and D3 (130 atoms): 287 s on 16 vCPUs (Intel Xeon).", "r²SCAN+rVV10 potentials and edges of a bulk crystal in our DFT code, 2 runs (5 to 10 atoms): 4 to 5 s each on 16 vCPUs (AMD EPYC, Intel Xeon).", "HSE06 band edges of a bulk crystal in our DFT code, 2 runs (5 to 10 atoms): 5 to 27 s each on 16 vCPUs (Intel Xeon).", "r²SCAN+rVV10 relaxation of a slab in our DFT code, 5 runs (50 to 130 atoms): 40 to 311 s each on 16 vCPUs (AMD EPYC, Intel Xeon).", "r²SCAN+rVV10 single point of a slab in our DFT code, 5 runs (50 to 130 atoms): 15 to 76 s each on 16 vCPUs (AMD EPYC, Intel Xeon)."]}